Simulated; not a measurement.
{"material": "F-43m LiAlGe(110) on R-3m LiRhO₂(10-14)", "family": "junctions of semiconductors and insulators", "design": {"substrate": "LiRhO2", "film": "LiAlGe", "fit": 1}, "method": "One abrupt interface between two stoichiometric slabs in vacuum, at 0 K, with the film strained to the substrate. Indices are on the axes of each space group's standard setting. Each crystal was relaxed beforehand in r²SCAN+rVV10 in VASP. The learned potential PET-MAD ranked its faces and endings, and with D3 chose the arrangement, and but for magnetic metals and some other magnets set the film's thinning and inner displacements and each slab's far face, which DFT holds as they are. r²SCAN+rVV10 in our DFT code (PAW, 480 eV, dipole correction) relaxed up to 6 Å on each side of the interface, and the same atoms of each slab alone, for up to three pairs of endings. The values are those of the pair with the highest work of separation less the cost of its two cuts, which is the potential's less what the bare slabs gain in DFT. Band edges are those of the unstrained bulk crystals in HSE06, plus any spin–orbit shift from r²SCAN in VASP, lined up by the atoms' potentials in each slab's middle, and followed to the interface along any field there.", "check_against_measurements": {"summary": "The valence offsets were compared with published measurements on 103 pairs, whatever face was measured, and the conduction offsets on 40, many of them derived from measured gaps. They were 0.91 and 0.93 eV off (root mean square). Half of the valence offsets were within 0.38 eV, but 19 missed by over 1 eV, and the worst by 3.9 eV. Sorted afterwards, those with a face that is said to be made neutral by a partly filled plane, or with a warning of a field, did no better than predicting no change, and those with a gap of over 6 eV were about 1.2 eV off. The work and the dipole are unchecked. About a fifth of the library was added after this comparison: most of its magnets, ordered alloys and semimetals, every crystal of over 24 atoms, and those with Pr, Nd or a noble gas.", "properties": {"valence offset": {"bar": "missed, with a mean error in a change of 0.92 eV, against a bar of 0.35 and 1.76 for predicting no change", "least_change_taken_as_resolved": "0.95 eV"}, "conduction offset": {"bar": "missed, with a mean error in a change of 0.70 eV, against a bar of 0.35 and 1.42 for predicting no change", "least_change_taken_as_resolved": "0.95 eV"}}}, "known_limit": "Our DFT code often warns that a k-mesh, which is shifted off Γ, lacks the crystal's symmetry. For 107 bulk crystals with that warning, the HSE06 gaps were within 0.1 eV of VASP's. Its effect on the slabs is untested.", "warnings": ["Nothing tests how far the two crystals would react in time, or whether this interface could be grown. Other faces, endings or oxygen contents can give very different values."], "substrate": {"formula": "LiRhO2", "space_group": "R-3m", "lattice_lengths_A": [3.034, 3.034, 13.973], "face": "(10-14)", "cells_in_the_ending": 1, "outer_planes_before_relaxing": "LiRhO₂, LiRhO₂ at 2.1 Å", "on_the_relaxed_bare_face": "each element's outermost atom lies at a depth of 0.0 Å for Rh, 0.0 Å for O and 0.1 Å for Li", "hse06_gap_eV": 3.38, "r2scan_rvv10_gap_without_spin_orbit_coupling_eV": 1.85, "spin_orbit_coupling_included": true, "bare_ionisation_energy_eV": 5.53, "bare_electron_affinity_eV": 2.15}, "film": {"formula": "LiAlGe", "space_group": "F-43m", "lattice_lengths_A": [5.951, 5.951, 5.951], "face": "(110)", "cells_in_the_ending": 1, "outer_planes_before_relaxing": "LiAlGe, LiAlGe at 2.1 Å", "on_the_relaxed_bare_face": "each element's outermost atom lies at a depth of 0.0 Å for Li, 0.2 Å for Ge and 0.8 Å for Al", "note": "The lattice lengths are the unstrained crystal's, and the bare levels the strained film's.", "hse06_gap_eV": 0.32, "r2scan_rvv10_gap_without_spin_orbit_coupling_eV": 0.25, "spin_orbit_coupling_included": true, "bare_ionisation_energy_eV": 3.78, "bare_electron_affinity_eV": 3.46}, "fit": "3 cells of LiAlGe(110) on 4 of LiRhO₂(10-14), with [001] along [20-2-1], in 70.7 Å² and 243 atoms; the film is strained by −2.1% and −3.9% in the plane and +1.0% along its normal", "values": {"valence_offset_eV": 2.11, "conduction_offset_eV": -0.94, "work_of_separation_J_per_m2": 2.28, "shortest_distance_across_A": 1.81, "interface_dipole_eV": 0.37, "alignment": "straddling (type I), with the lower conduction edge in LiAlGe and the higher valence edge in LiAlGe"}, "standard_errors": {}, "definitions": {"valence_offset_eV": "The film's valence edge less the substrate's.", "conduction_offset_eV": "The film's conduction edge less the substrate's.", "work_of_separation_J_per_m2": "The energy to part the interface into two relaxed slabs, with the film still strained.", "shortest_distance_across_A": "The shortest distance between an atom of the substrate and one of the film.", "interface_dipole_eV": "How far joining raises the film's levels against the substrate's, from where a common vacuum level puts them."}, "search": ["the learned potential PET-MAD, with D3's dispersion, relaxed 32 placings, and has a work of separation of 2.47 J/m² for this one", "LiRhO₂ ends, before relaxing and in one cell of its face, in LiRhO₂, LiRhO₂ at 2.1 Å", "LiAlGe ends, before relaxing and in one cell of its face, in LiAlGe, LiAlGe at 2.1 Å"], "other_endings": [], "bonding": "shortest distance across 1.81 Å (Al–O, the film's atom first); contacts within 1.17 times their covalent radii and 0.7 Å of both atoms' shortest: Al–O 4.2 per nm² at 1.81–1.83 Å, Li–O 4.2 per nm² at 1.90–1.96 Å, Ge–Rh 5.7 per nm² at 2.43–2.53 Å, Li–Rh 2.8 per nm² at 2.59 Å", "structure": {"cell_A": [[0.0, 5.828, 0.0], [-12.137, 0.0, 0.0], [0.0, 0.0, 53.76]], "symbols": "O Li Rh O O Li Rh O O Li Rh O O Li Rh O O Li Rh O O Li Rh O O Li Rh O O Li Rh O O Li Rh O O Li Rh O O Li Rh O O Li Rh O O Li Rh O O Li Rh O O Li Rh O O Li Rh O O Li Rh O O Li Rh O O Li Rh O O Li Rh O O Li Rh O O Li Rh O O Li Rh O O Li Rh O O Li Rh O O Li Rh O O Li Rh O O Li Rh O O Li Rh O O Li Rh O O Li Rh O O Li Rh O O Li Rh O O Li Rh O O Li Rh O O Li Rh O Li Al Ge Li Al Ge Li Al Ge Li Al Ge Li Al Ge Li Al Ge Li Al Ge Li Al Ge Li Al Ge Li Al Ge Li Al Ge Li Al Ge Li Al Ge Li Al Ge Li Al Ge Li Al Ge Li Al Ge Li Al Ge Li Al Ge Li Al Ge Li Al Ge Li Al Ge Li Al Ge Li Al Ge Li Al Ge Li Al Ge Li Al Ge Li Al Ge Li Al Ge Li Al Ge Li Al Ge Li Al Ge Li Al Ge", "substrate_atoms": 144, "positions_from_the_learned_potential_A": [[-7.59, 0.59, 6.63], [-6.07, 4.98, 6.63], [-6.07, 1.93, 6.58], [-7.59, 3.36, 6.65], [-6.07, 2.12, 8.56], [-7.6, 0.56, 8.63], [-7.59, 3.5, 8.69], [-6.07, 4.88, 8.75], [-7.58, 3.7, 10.77], [-6.08, 2.2, 10.85], [-6.07, 5.09, 10.79], [-7.58, 0.66, 10.82], [-6.07, 5.28, 12.83], [-7.59, 3.76, 12.88], [-7.59, 0.84, 12.88], [-6.07, 2.24, 12.92], [-7.59, 1.03, 14.93], [-6.07, 5.34, 14.98], [-6.07, 2.42, 14.98], [-7.59, 3.82, 15.02], [-6.07, 2.61, 17.03], [-7.59, 1.09, 17.08], [-7.59, 4.0, 17.08], [-6.07, 5.4, 17.12], [-7.57, 4.19, 19.12], [-6.06, 2.64, 19.19], [-6.06, 5.58, 19.19], [-7.57, 1.15, 19.25], [-6.05, 5.73, 21.27], [-7.58, 4.09, 21.07], [-7.57, 1.32, 21.29], [-6.06, 2.75, 21.33], [-7.57, 1.46, 23.37], [-9.31, 5.52, 23.03], [-9.18, 2.79, 23.47], [-7.77, 4.35, 23.87], [-4.56, 0.59, 6.63], [-3.04, 4.98, 6.63], [-3.04, 1.93, 6.58], [-4.56, 3.36, 6.65], [-3.03, 2.12, 8.56], [-4.56, 0.56, 8.63], [-4.55, 3.5, 8.69], [-3.03, 4.88, 8.75], [-4.55, 3.7, 10.77], [-3.05, 2.2, 10.85], [-3.03, 5.09, 10.79], [-4.55, 0.66, 10.82], [-3.03, 5.28, 12.83], [-4.55, 3.76, 12.88], [-4.55, 0.84, 12.88], [-3.03, 2.24, 12.92], [-4.55, 1.03, 14.93], [-3.03, 5.34, 14.98], [-3.03, 2.42, 14.98], [-4.55, 3.82, 15.02], [-3.03, 2.61, 17.03], [-4.55, 1.09, 17.08], [-4.55, 4.0, 17.08], [-3.03, 5.4, 17.12], [-4.55, 4.18, 19.12], [-3.05, 2.63, 19.19], [-3.04, 5.58, 19.19], [-4.55, 1.15, 19.29], [-3.05, 5.73, 21.27], [-4.55, 4.12, 21.13], [-4.55, 1.34, 21.34], [-3.04, 2.75, 21.33], [-4.55, 1.57, 23.39], [-6.26, 5.58, 23.2], [-6.11, 2.86, 23.62], [-4.54, 4.37, 23.98], [-1.52, 0.59, 6.63], [-0.0, 4.98, 6.63], [-0.0, 1.93, 6.58], [-1.52, 3.36, 6.65], [-0.0, 2.12, 8.56], [-1.53, 0.56, 8.63], [-1.52, 3.5, 8.69], [-12.14, 4.88, 8.75], [-1.52, 3.7, 10.77], [-0.01, 2.2, 10.85], [-12.14, 5.09, 10.79], [-1.52, 0.66, 10.82], [-0.0, 5.28, 12.83], [-1.52, 3.76, 12.88], [-1.52, 0.84, 12.88], [-0.0, 2.24, 12.92], [-1.52, 1.03, 14.93], [-0.0, 5.34, 14.98], [-0.0, 2.42, 14.98], [-1.52, 3.82, 15.02], [-0.0, 2.61, 17.03], [-1.52, 1.09, 17.08], [-1.52, 4.0, 17.08], [0.0, 5.4, 17.12], [-1.53, 4.19, 19.12], [-0.03, 2.64, 19.14], [-0.01, 5.58, 19.15], [-1.53, 1.15, 19.24], [-0.01, 5.77, 21.19], [-1.54, 4.08, 21.07], [-1.53, 1.32, 21.29], [-0.04, 2.7, 21.21], [-1.52, 1.45, 23.37], [-2.86, 5.57, 23.2], [-2.98, 2.86, 23.63], [-1.32, 4.34, 23.87], [-10.62, 0.59, 6.63], [-9.11, 4.98, 6.63], [-9.11, 1.93, 6.58], [-10.62, 3.36, 6.65], [-9.1, 2.12, 8.56], [-10.63, 0.56, 8.63], [-10.62, 3.5, 8.69], [-9.1, 4.88, 8.75], [-10.62, 3.7, 10.77], [-9.12, 2.2, 10.85], [-9.1, 5.09, 10.79], [-10.62, 0.66, 10.82], [-9.1, 5.28, 12.83], [-10.62, 3.76, 12.88], [-10.62, 0.84, 12.88], [-9.1, 2.24, 12.92], [-10.62, 1.03, 14.93], [-9.1, 5.34, 14.98], [-9.1, 2.42, 14.98], [-10.62, 3.82, 15.02], [-9.1, 2.61, 17.03], [-10.62, 1.09, 17.08], [-10.62, 4.0, 17.08], [-9.1, 5.4, 17.12], [-10.62, 4.2, 19.11], [-9.1, 2.64, 19.14], [-9.09, 5.58, 19.15], [-10.62, 1.14, 19.12], [-9.09, 5.77, 21.19], [-10.63, 4.09, 21.15], [-10.62, 1.34, 21.16], [-9.06, 2.71, 21.21], [-10.61, 1.39, 23.14], [-11.94, 5.52, 23.04], [-12.05, 2.78, 23.47], [-10.62, 4.16, 23.19], [-8.59, 0.95, 47.18], [-8.59, 3.71, 46.38], [-10.61, 2.55, 46.97], [-10.61, 4.08, 44.66], [-10.61, 1.25, 44.78], [-8.59, 5.58, 44.71], [-8.59, 1.13, 42.58], [-8.59, 4.09, 42.58], [-10.61, 2.62, 42.56], [-10.61, 4.06, 40.46], [-10.61, 1.19, 40.46], [-8.59, 5.54, 40.46], [-8.59, 1.14, 38.33], [-8.59, 4.1, 38.33], [-10.61, 2.63, 38.33], [-10.61, 4.06, 36.21], [-10.61, 1.19, 36.21], [-8.59, 5.54, 36.21], [-8.59, 1.14, 34.08], [-8.59, 4.1, 34.08], [-10.61, 2.63, 34.08], [-10.61, 4.06, 31.96], [-10.61, 1.19, 31.96], [-8.59, 5.54, 31.96], [-8.62, 1.13, 29.81], [-8.62, 4.11, 29.79], [-10.61, 2.62, 29.8], [-10.61, 4.11, 27.65], [-10.61, 1.2, 27.6], [-8.61, 5.58, 27.62], [-8.17, 1.09, 25.15], [-8.36, 3.98, 25.58], [-10.61, 2.69, 25.59], [-0.5, 0.95, 47.18], [-0.5, 3.71, 46.38], [-2.52, 2.55, 46.97], [-2.52, 4.08, 44.66], [-2.52, 1.25, 44.78], [-0.5, 5.58, 44.71], [-0.5, 1.13, 42.58], [-0.5, 4.09, 42.58], [-2.52, 2.62, 42.56], [-2.52, 4.06, 40.46], [-2.52, 1.19, 40.46], [-0.5, 5.54, 40.46], [-0.5, 1.14, 38.33], [-0.5, 4.1, 38.33], [-2.52, 2.63, 38.33], [-2.52, 4.06, 36.21], [-2.52, 1.19, 36.21], [-0.5, 5.54, 36.21], [-0.5, 1.14, 34.08], [-0.5, 4.1, 34.08], [-2.52, 2.63, 34.08], [-2.52, 4.06, 31.96], [-2.52, 1.19, 31.96], [-0.5, 5.54, 31.96], [-0.46, 1.13, 29.81], [-0.47, 4.11, 29.79], [-2.49, 2.62, 29.89], [-2.51, 4.16, 27.88], [-2.53, 1.12, 27.85], [-0.48, 5.58, 27.62], [-0.94, 1.09, 25.15], [-0.73, 3.98, 25.58], [-2.65, 2.64, 26.04], [-4.54, 0.95, 47.18], [-4.54, 3.71, 46.38], [-6.57, 2.55, 46.97], [-6.57, 4.08, 44.66], [-6.57, 1.25, 44.78], [-4.54, 5.58, 44.71], [-4.54, 1.13, 42.58], [-4.54, 4.09, 42.58], [-6.57, 2.62, 42.56], [-6.57, 4.06, 40.46], [-6.57, 1.19, 40.46], [-4.54, 5.54, 40.46], [-4.54, 1.14, 38.33], [-4.54, 4.1, 38.33], [-6.57, 2.63, 38.33], [-6.57, 4.06, 36.21], [-6.57, 1.19, 36.21], [-4.54, 5.54, 36.21], [-4.54, 1.14, 34.08], [-4.54, 4.1, 34.08], [-6.57, 2.63, 34.08], [-6.57, 4.06, 31.96], [-6.57, 1.19, 31.96], [-4.54, 5.54, 31.96], [-4.54, 1.17, 29.87], [-4.54, 4.07, 29.85], [-6.6, 2.62, 29.89], [-6.57, 4.16, 27.88], [-6.55, 1.12, 27.85], [-4.54, 5.56, 27.8], [-4.55, 1.13, 25.22], [-4.55, 4.07, 25.77], [-6.44, 2.64, 26.04]], "relaxed_positions_A": [[-7.59, 0.59, 6.63], [-6.07, 4.98, 6.63], [-6.07, 1.93, 6.58], [-7.59, 3.36, 6.65], [-6.07, 2.12, 8.56], [-7.6, 0.56, 8.63], [-7.59, 3.5, 8.69], [-6.07, 4.88, 8.75], [-7.58, 3.7, 10.77], [-6.08, 2.2, 10.85], [-6.07, 5.09, 10.79], [-7.58, 0.66, 10.82], [-6.07, 5.28, 12.83], [-7.59, 3.76, 12.88], [-7.59, 0.84, 12.88], [-6.07, 2.24, 12.92], [-7.59, 1.03, 14.93], [-6.07, 5.34, 14.98], [-6.07, 2.42, 14.98], [-7.59, 3.82, 15.02], [-6.07, 2.61, 17.03], [-7.59, 1.09, 17.08], [-7.59, 4.0, 17.08], [-6.07, 5.4, 17.12], [-7.57, 4.19, 19.12], [-6.05, 2.63, 19.2], [-6.06, 5.57, 19.2], [-7.57, 1.14, 19.25], [-6.06, 5.71, 21.28], [-7.57, 4.06, 21.09], [-7.57, 1.32, 21.31], [-6.05, 2.72, 21.32], [-7.58, 1.45, 23.38], [-9.28, 5.52, 23.06], [-9.19, 2.79, 23.5], [-7.81, 4.39, 23.93], [-4.56, 0.59, 6.63], [-3.04, 4.98, 6.63], [-3.04, 1.93, 6.58], [-4.56, 3.36, 6.65], [-3.03, 2.12, 8.56], [-4.56, 0.56, 8.63], [-4.55, 3.5, 8.69], [-3.03, 4.88, 8.75], [-4.55, 3.7, 10.77], [-3.05, 2.2, 10.85], [-3.03, 5.09, 10.79], [-4.55, 0.66, 10.82], [-3.03, 5.28, 12.83], [-4.55, 3.76, 12.88], [-4.55, 0.84, 12.88], [-3.03, 2.24, 12.92], [-4.55, 1.03, 14.93], [-3.03, 5.34, 14.98], [-3.03, 2.42, 14.98], [-4.55, 3.82, 15.02], [-3.03, 2.61, 17.03], [-4.55, 1.09, 17.08], [-4.55, 4.0, 17.08], [-3.03, 5.4, 17.12], [-4.55, 4.18, 19.12], [-3.05, 2.63, 19.2], [-3.04, 5.57, 19.2], [-4.55, 1.13, 19.31], [-3.04, 5.71, 21.28], [-4.55, 4.09, 21.15], [-4.55, 1.33, 21.36], [-3.05, 2.72, 21.33], [-4.55, 1.57, 23.4], [-6.25, 5.56, 23.23], [-6.12, 2.85, 23.66], [-4.55, 4.42, 24.07], [-1.52, 0.59, 6.63], [-0.0, 4.98, 6.63], [-0.0, 1.93, 6.58], [-1.52, 3.36, 6.65], [-0.0, 2.12, 8.56], [-1.53, 0.56, 8.63], [-1.52, 3.5, 8.69], [-12.14, 4.88, 8.75], [-1.52, 3.7, 10.77], [-0.01, 2.2, 10.85], [-12.14, 5.09, 10.79], [-1.52, 0.66, 10.82], [0.0, 5.28, 12.83], [-1.52, 3.76, 12.88], [-1.52, 0.84, 12.88], [0.0, 2.24, 12.92], [-1.52, 1.03, 14.93], [0.0, 5.34, 14.98], [0.0, 2.42, 14.98], [-1.52, 3.82, 15.02], [0.0, 2.61, 17.03], [-1.52, 1.09, 17.08], [-1.52, 4.0, 17.08], [0.0, 5.4, 17.12], [-1.53, 4.19, 19.12], [-0.01, 2.64, 19.15], [-0.01, 5.58, 19.16], [-1.54, 1.14, 19.25], [-0.01, 5.77, 21.19], [-1.53, 4.06, 21.09], [-1.53, 1.31, 21.31], [-0.04, 2.7, 21.23], [-1.52, 1.45, 23.38], [-2.85, 5.56, 23.23], [-2.98, 2.85, 23.66], [-1.29, 4.39, 23.93], [-10.62, 0.59, 6.63], [-9.11, 4.98, 6.63], [-9.11, 1.93, 6.58], [-10.62, 3.36, 6.65], [-9.1, 2.12, 8.56], [-10.63, 0.56, 8.63], [-10.62, 3.5, 8.69], [-9.1, 4.88, 8.75], [-10.62, 3.7, 10.77], [-9.12, 2.2, 10.85], [-9.1, 5.09, 10.79], [-10.62, 0.66, 10.82], [-9.1, 5.28, 12.83], [-10.62, 3.76, 12.88], [-10.62, 0.84, 12.88], [-9.1, 2.24, 12.92], [-10.62, 1.03, 14.93], [-9.1, 5.34, 14.98], [-9.1, 2.42, 14.98], [-10.62, 3.82, 15.02], [-9.1, 2.61, 17.03], [-10.62, 1.09, 17.08], [-10.62, 4.0, 17.08], [-9.1, 5.4, 17.12], [-10.62, 4.2, 19.11], [-9.09, 2.64, 19.15], [-9.09, 5.58, 19.16], [-10.62, 1.13, 19.13], [-9.09, 5.77, 21.19], [-10.62, 4.08, 21.17], [-10.62, 1.34, 21.19], [-9.06, 2.7, 21.23], [-10.62, 1.37, 23.15], [-11.95, 5.52, 23.06], [-12.05, 2.79, 23.5], [-10.62, 4.17, 23.18], [-8.59, 0.97, 47.25], [-8.59, 3.73, 46.45], [-10.62, 2.57, 47.04], [-10.62, 4.1, 44.73], [-10.62, 1.27, 44.85], [-8.59, 5.6, 44.79], [-8.59, 1.15, 42.66], [-8.59, 4.11, 42.65], [-10.62, 2.63, 42.63], [-10.62, 4.07, 40.53], [-10.61, 1.2, 40.53], [-8.59, 5.56, 40.53], [-8.59, 1.16, 38.4], [-8.59, 4.12, 38.4], [-10.62, 2.64, 38.4], [-10.62, 4.07, 36.28], [-10.61, 1.2, 36.28], [-8.59, 5.56, 36.28], [-8.59, 1.16, 34.15], [-8.59, 4.12, 34.15], [-10.62, 2.64, 34.15], [-10.62, 4.07, 32.03], [-10.61, 1.2, 32.03], [-8.59, 5.56, 32.03], [-8.63, 1.14, 29.87], [-8.62, 4.13, 29.87], [-10.62, 2.65, 29.85], [-10.62, 4.12, 27.7], [-10.61, 1.22, 27.65], [-8.6, 5.59, 27.66], [-8.21, 1.1, 25.2], [-8.37, 4.03, 25.63], [-10.62, 2.76, 25.59], [-0.5, 0.97, 47.25], [-0.5, 3.73, 46.45], [-2.52, 2.57, 47.04], [-2.52, 4.1, 44.73], [-2.52, 1.27, 44.85], [-0.5, 5.6, 44.79], [-0.5, 1.15, 42.66], [-0.5, 4.11, 42.65], [-2.52, 2.63, 42.63], [-2.52, 4.07, 40.53], [-2.52, 1.2, 40.53], [-0.5, 5.56, 40.53], [-0.5, 1.16, 38.4], [-0.5, 4.12, 38.4], [-2.52, 2.64, 38.4], [-2.52, 4.07, 36.28], [-2.52, 1.2, 36.28], [-0.5, 5.56, 36.28], [-0.5, 1.16, 34.15], [-0.5, 4.12, 34.15], [-2.52, 2.64, 34.15], [-2.52, 4.07, 32.03], [-2.52, 1.2, 32.03], [-0.5, 5.56, 32.03], [-0.47, 1.14, 29.87], [-0.47, 4.13, 29.87], [-2.49, 2.65, 29.95], [-2.54, 4.17, 27.94], [-2.54, 1.13, 27.92], [-0.49, 5.59, 27.66], [-0.89, 1.09, 25.2], [-0.73, 4.03, 25.63], [-2.64, 2.65, 26.07], [-4.55, 0.97, 47.25], [-4.55, 3.73, 46.45], [-6.57, 2.57, 47.04], [-6.57, 4.1, 44.73], [-6.57, 1.27, 44.85], [-4.55, 5.6, 44.79], [-4.55, 1.15, 42.66], [-4.55, 4.11, 42.65], [-6.57, 2.63, 42.63], [-6.57, 4.07, 40.53], [-6.57, 1.2, 40.53], [-4.55, 5.56, 40.53], [-4.55, 1.16, 38.4], [-4.55, 4.12, 38.4], [-6.57, 2.64, 38.4], [-6.57, 4.07, 36.28], [-6.57, 1.2, 36.28], [-4.55, 5.56, 36.28], [-4.55, 1.16, 34.15], [-4.55, 4.12, 34.15], [-6.57, 2.64, 34.15], [-6.57, 4.07, 32.03], [-6.57, 1.2, 32.03], [-4.55, 5.56, 32.03], [-4.55, 1.19, 29.94], [-4.55, 4.09, 29.92], [-6.6, 2.65, 29.95], [-6.56, 4.17, 27.94], [-6.55, 1.13, 27.92], [-4.55, 5.58, 27.86], [-4.55, 1.1, 25.24], [-4.55, 4.09, 25.85], [-6.46, 2.65, 26.06]], "largest_force_eV_per_A": 0.076}, "run_times": ["structure search with the learned potential PET-MAD and D3 (243 atoms): 360 s on 16 vCPUs (Intel Xeon).", "r²SCAN+rVV10 potentials and edges of a bulk crystal in our DFT code, 2 runs (3 to 4 atoms): 5 to 7 s each on 16 vCPUs (AMD EPYC).", "HSE06 band edges of a bulk crystal in our DFT code, 2 runs (3 to 4 atoms): 5 s each on 16 vCPUs (AMD EPYC).", "r²SCAN+rVV10 relaxation of a slab in our DFT code, 3 runs (99 to 243 atoms): 205 to 1,208 s each on 16 vCPUs (AMD EPYC, Intel Xeon).", "r²SCAN+rVV10 single point of a slab in our DFT code, 3 runs (99 to 243 atoms): 65 to 532 s each on 16 vCPUs (AMD EPYC, Intel Xeon)."]}